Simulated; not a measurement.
{"formula": "ScV4Al8", "space_group": "I4/mmm", "property": "plasma frequency and Fermi velocity", "method": {"name": "r²SCAN", "program": "The DFT code and BoltzTraP2 26.3.1", "known_error": "In our tests on 28 metals, its plasma frequencies missed the measured ones by 13% in the median and were mostly too high, most of all in the magnets Fe and FeSn, at 1.7 and 2.6 times the measured."}, "notes": ["BoltzTraP2 interpolated the bands from 855 irreducible k-points. The sums over the Fermi surface are at 300 K, without spin–orbit coupling. The plasma frequency is Drude's, unscreened. All electrons are taken to have one mean free path λ, which isn't calculated. Correlations that make electrons heavier are left out.", "These are the figures of the magnetic order that is given, and can change much with that order."], "caution": "The crystal's structure or ground state is in some doubt; see the notes after the results.", "structure": {"cell": {"a": 8.965, "c": 5.329}, "sites": [["Sc", "2a", 0, 0, 0], ["V", "8f", 0.25, 0.25, 0.25], ["Al", "8i", 0.3247, 0, 0], ["Al", "8j", 0.2753, 0.5, 0]], "relaxed_in": "r²SCAN", "starting_structure": "a guess, made by putting other elements into another crystal's structure, and relaxing or resizing it with learned potentials"}, "values": {"plasma_frequency_eV": 2.1, "rms_fermi_velocity_1e5_m_per_s": 3.3, "resistivity_times_mean_free_path_1e-16_ohm_m2": 42.3, "lowest_plasma_frequency_eV": 1.21, "highest_plasma_frequency_eV": 2.43, "resistivity_times_mean_free_path_along_best_axis_1e-16_ohm_m2": 32.9, "resistivity_times_mean_free_path_along_worst_axis_1e-16_ohm_m2": 97.9}, "ground_state": {"method": "r²SCAN", "program": "dft", "energy_above_hull_meV_per_atom": 62, "magnetic_order": "antiferromagnetic"}, "notes_on_the_results": {"notes": ["The plasma frequency is 2.43 eV in the ab plane and 1.21 along c, with a root mean square of 2.10. On their own k-mesh, these sums have 0.26 states per eV and atom at the Fermi level.", "The resistivity times λ is 32.9 × 10⁻¹⁶ Ω m² in the ab plane and 97.9 along c, with a harmonic mean of 42.3.", "The remaining notes are on the crystal's structure and ground state.", "Only some starts reach its moments, and DFT often gives such a metal moments that the real one lacks, so this one's may not be real."]}, "run_times": {"this_property": ["r²SCAN single point with band energies, 10 runs (26 atoms, 192 k-points, spin-polarised): from 36 s (bands at 30 k-points) to 2.8 min (bands at 320 k-points) on 16 vCPUs, summing to 16 min.", "BoltzTraP2, band interpolation and Boltzmann transport, 5 runs (26 atoms): from 4 s (20 bands, 30 irreducible k-points) to 11 s (20 bands, 855 irreducible k-points) on 4 vCPUs (AMD EPYC), summing to 27 s.", "Together these used 4.2 vCPU-hours."]}}